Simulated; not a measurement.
{"capacitor": "A film of monoclinic (P2₁/c) ZrO₂ (001), 8 cation planes thick, at the polar bulk's lattice, between Ti-ended TiN(111) electrodes", "model": "It's a periodic stack at 0 K, which starts as one domain with abrupt, coherent interfaces, though the search may move their outermost anions. One slab of the electrode joins the film's top to the next image's bottom, which shorts the capacitor. The cell's area is 80.0 Å², each plane has 6 of the film's cations, and the electrodes are strained onto it. Below, the bulk is a crystal that is held at the film's lattice in the plane, and relaxed across it. Unless a change is named, the film starts stoichiometric, with each face ending in half of a plane of O, one for each outermost cation. Its twofold axis lies in the plane, along the polar bulk's long axis, and is listed first. Polarisation is counted from the cubic fluorite's, with every O kept between its two planes of cations.", "method": "Plane-wave PAW DFT in VASP 6.6.1 at 520 eV, with 2 irreducible k-points, Gaussian smearing of 0.15 eV and no spin. For each face the learned potential PET-MAD proposed structures, from a basin-hopping search of the registry and the outermost atoms' places, at one orientation of the electrode. Where it found several low ones, they were ranked by three DFT steps each, in a film of 6 cation planes whose middle was held as in the bulk. The whole stack's atoms and its third cell vector were then relaxed in r²SCAN+rVV10, with PET-MAD proposing the steps. Every other method is a single point on that structure. A barrier is the distance from the Fermi level to the film's band edge, extrapolated to its outermost cations along the straight line of the electrostatic potential at its middle's atoms, whose slope is the field. In a polar (001) fluorite that line is fitted with a tail from each face, which falls to 31% a plane, so its field is the one that the middle would have without the faces' distortions. r²SCAN+rVV10's edges are those of a crystal that repeats the film's middle, on a Γ-centred mesh and without spin–orbit coupling. Each other method's edges are those, moved by its difference from r²SCAN+rVV10 in the bulk. r²SCAN+rVV10, PBEsol, LDA and RPBE, whose gaps are too small, are each self-consistent in the whole stack, as is TASK, whose gap is wider. The values with HSE06's edges keep r²SCAN+rVV10's potential and Fermi level in the stack. The polarisation is the Berry phase of the crystal that repeats the middle, and the displacement field adds the electrons' response to the film's field, by PBEsol's optical permittivity. A layer's offset is null where it lacks a fifth or more of the bulk's anions. A contact is a pair within 1.2 times the sum of its covalent radii, and isn't a bond where anions lie between two metals.", "known_errors": "These ideal interfaces miss our marks against measured ones, which are rough, oxidised and full of defects. Our 52 barriers with HSE06's edges are a mean of 0.6 eV (28%) off, counting three that we couldn't calculate as wholly wrong, and their changes between electrodes 0.47 eV (94%), with 71% of signs right. In GaN the Fermi level always came out too near the valence band, by up to 1.2 eV. In our own tests, HSE06 in the whole stack differed from its edges alone by a mean of 0.15 eV, and by up to 0.7 (25%). An electrode twice as thick moved two stacks' barriers by up to 0.07 eV (3%), and Quantum ESPRESSO matched VASP's PBEsol barriers to a mean of 0.01 eV (under 1%). These energies have no measured values to be checked against. Faces of nearly the same energy can have very different barriers, and the search can miss a lower one. Between HfO₂, Hf₀.₅Zr₀.₅O₂ and ZrO₂ on one electrode, beyond the usual shift between those films, 30% of the barriers differed by over 0.25 eV (14% of their mean), and the worst by 2.5 eV, which can reverse the change on switching. So such a difference may come from the face that was found, and not from the film or electrode.", "numerical_checks": "The relaxation took 6 DFT points, and left a largest force of 0.030 eV/Å. A single point with spin ended with no moment over 0.05 µB. A finer k-mesh moves PBEsol's barriers by up to 0.009 eV (0.2% of its gap), and the voltage across the film from 0.000 to 0.000 V.", "doubts": ["Some of these results are doubtful; see the notes after them."], "the_film's_bulk": {"lattice": "held at the film's in the plane", "atoms_in_its_cell": 12, "that_cell's_r²SCAN+rVV10_edges_A": [5.269, 5.059, 5.269], "angles_deg": [98.5, 90.0, 90.0], "gaps_eV": {"r²SCAN+rVV10": 4.23, "PBEsol": 3.68, "LDA": 3.64, "RPBE": 3.8, "TASK": 5.0, "HSE06": 5.33}, "the_polar_phase's_r²SCAN+rVV10_polarisation_across_the_film_uC_per_cm2": 54.3, "its_PBEsol_optical_permittivity": 5.43}, "the_electrodes": {"crystal": "rock-salt TiN", "face": "Ti-ended TiN(111)", "r²SCAN+rVV10_bulk_a_b_c_A": [4.222, 4.222, 4.222], "principal_strains_to_fit_the_film_percent": [1.9, 1.7], "atomic_planes": 7, "atoms_in_its_first_plane": {"Ti": 10}}, "against_the_polar_film": {"about": "Both capacitors have the same atoms and the polar bulk's lattice in the plane, and each has its own lowest interfaces.", "this_film": "It stays monoclinic.", "the_polar_film": "It stays polar, with 85% of the bulk's polarisation across its middle.", "energy_over_the_polar_capacitor_meV_per_formula_unit": {"r²SCAN+rVV10": 0.0, "PBEsol": -16.0, "LDA": 3.0, "RPBE": -68.0, "the_methods_agree_in_sign": "too close to tell", "PBEsol_on_a_finer_k-mesh": -16.0, "r²SCAN+rVV10_with_spin": 2.0}, "the_same_for_the_bulk_crystals_in_that_plane_meV_per_formula_unit": {"r²SCAN+rVV10": -30.0, "PBEsol": -46.0, "LDA": -37.0, "RPBE": -71.0}, "what_the_two_interfaces_and_the_field_add_to_that_difference_J_per_m2": {"r²SCAN+rVV10": 0.29, "PBEsol": 0.28, "LDA": 0.39, "RPBE": 0.03}}, "the_film": {"outcome": "It stays monoclinic.", "between_the_outermost_cation_planes_A": 18.33, "barriers_at_the_bottom_and_top_eV": {"HSE06's edges on r²SCAN+rVV10's line-up": {"for_electrons": [0.83, 0.83], "for_holes": [4.52, 4.52]}, "r²SCAN+rVV10": {"for_electrons": [0.44, 0.44], "for_holes": [3.81, 3.81]}, "PBEsol": {"for_electrons": [0.32, 0.32], "for_holes": [3.38, 3.38]}, "LDA": {"for_electrons": [0.3, 0.3], "for_holes": [3.36, 3.36]}, "RPBE": {"for_electrons": [0.38, 0.38], "for_holes": [3.44, 3.44]}, "TASK": {"for_electrons": [0.63, 0.64], "for_holes": [4.38, 4.38]}, "PBEsol_on_a_finer_k-mesh": {"for_electrons": [0.33, 0.33], "for_holes": [3.37, 3.37]}}, "upward_field_in_the_film_MV_per_cm": {"r²SCAN+rVV10": 0.0, "PBEsol": 0.0, "LDA": 0.0, "RPBE": 0.0, "TASK": 0.0}, "r²SCAN+rVV10_in_the_middle": {"upward_polarisation_of_its_structure_at_no_field_uC_per_cm2": 0.0, "upward_displacement_field_uC_per_cm2": 0.0, "strain_across_the_film_percent": 1.3}, "r²SCAN+rVV10_cation_planes_from_the_bottom": {"height_A": [0.0, 2.56, 5.2, 7.85, 10.49, 13.13, 15.78, 18.33], "cations'_offset_above_their_layer's_anions_A": [null, 0.0, 0.0, 0.0, 0.0, 0.0, 0.0, null], "that_offset_in_the_bulk_A": [0.0, 0.0, 0.0, 0.0, 0.0, 0.0, 0.0, 0.0], "states_at_the_Fermi_level_per_eV_and_cation": [0.23, 0.023, 0.002, 0.00015, 0.00015, 0.002, 0.023, 0.23], "nearest_phase_of_each_pair_of_neighbouring_layers": ["monoclinic, but distorted", "monoclinic", "monoclinic", "monoclinic", "monoclinic", "monoclinic", "monoclinic, but distorted"], "cations'_mean_Bader_charge_e": [2.01, 2.66, 2.67, 2.67, 2.67, 2.67, 2.66, 2.01]}, "r²SCAN+rVV10_interfaces": {"bottom": {"outermost_cations_to_the_electrode's_first_plane_A": 2.67, "that_plane's_buckling_A": 0.16, "outermost_non-metals'_heights_beyond_those_cations_A": {"O": [1.22, 1.4, 1.41, 1.41, 1.48, 1.49]}, "contacts_from_the_film_to_the_electrode": [{"pair": "O–Ti", "per_nm2": 22.5, "shortest_and_mean_A": [2.02, 2.16]}, {"pair": "Zr–Ti", "per_nm2": 23.8, "shortest_and_mean_A": [2.87, 3.28]}], "the_film_is_reconstructed_here": "Its atoms under the outermost cations lie up to 0.8 Å from the bulk's sites.", "Bader_charge_of_the_electrode's_nearer_half_e_per_nm2": 5.93, "outermost_non-metals'_mean_Bader_charges_e": {"O": -1.42}, "search": "PET-MAD relaxed 192 structures, and DFT tried 4. In J/m² over the chosen one they had 0.00, 0.02, 0.10, 0.03 in r²SCAN+rVV10, roughly, and 0.00, 0.09, 0.11, 0.16 on PET-MAD."}, "top": {"outermost_cations_to_the_electrode's_first_plane_A": 2.67, "that_plane's_buckling_A": 0.16, "outermost_non-metals'_heights_beyond_those_cations_A": {"O": [1.22, 1.41, 1.41, 1.41, 1.48, 1.49]}, "contacts_from_the_film_to_the_electrode": [{"pair": "O–Ti", "per_nm2": 22.5, "shortest_and_mean_A": [2.02, 2.16]}, {"pair": "Zr–Ti", "per_nm2": 23.8, "shortest_and_mean_A": [2.86, 3.28]}], "the_film_is_reconstructed_here": "Its atoms under the outermost cations lie up to 0.8 Å from the bulk's sites.", "Bader_charge_of_the_electrode's_nearer_half_e_per_nm2": 5.93, "outermost_non-metals'_mean_Bader_charges_e": {"O": -1.42}, "search": "PET-MAD relaxed 192 structures, and DFT tried 4. In J/m² over the chosen one they had 0.00, 0.04, 0.12, 0.06 in r²SCAN+rVV10, roughly, and 0.00, 0.16, 0.16, 0.17 on PET-MAD."}}, "r²SCAN+rVV10_structure": {"formula": "O96Zr48Ti40N30", "cell_A": [[5.269, 0.0, 0.0], [0.0, 15.177, 0.0], [-1.594, -3.971, 30.743]], "only_these_atoms_are_printed": "those from 0.7 Å inside the outermost cations' planes to 3.7 Å outside", "atoms_x_y_z_A": "Ti 3.56 13.00 -2.73; Ti 0.87 14.53 -2.72; Ti 0.83 5.48 -2.71; Ti 3.53 6.96 -2.70; Ti 0.79 8.45 -2.68; Ti 3.50 9.98 -2.66; Ti 3.48 0.81 -2.65; Ti 0.84 11.48 -2.64; Ti 3.54 3.91 -2.60; Ti 0.85 2.35 -2.57; O 4.38 5.59 -1.49; O 1.77 6.92 -1.48; O 1.83 0.80 -1.41; O 4.27 11.55 -1.41; O 4.34 14.34 -1.40; O 4.30 8.51 -1.22; Zr 0.20 10.19 -0.14; Zr 0.20 0.30 -0.09; Zr 2.73 2.39 -0.04; Zr 2.72 12.43 0.03; Zr 5.09 4.45 0.06; Zr 2.87 7.43 0.18; O 1.63 14.07 0.52; O 1.68 9.01 0.58; O 1.70 4.02 0.65; O 3.69 5.87 17.68; O 3.72 0.88 17.75; O 3.77 11.00 17.81; Zr 2.53 2.46 18.15; Zr 0.31 5.44 18.27; Zr 2.68 12.64 18.31; Zr 2.66 7.51 18.37; Zr 5.19 9.59 18.43; Zr 5.20 14.88 18.47; O 1.10 1.38 19.55; O 1.13 13.52 19.74; O 1.05 10.73 19.74; O 3.56 9.09 19.74; O 3.62 2.98 19.81; O 1.01 4.30 19.82; Ti 4.54 7.54 20.91; Ti 1.85 5.98 20.93; Ti 1.92 9.08 20.98; Ti 4.55 13.59 20.98; Ti 1.90 15.09 20.99; Ti 4.61 1.44 21.01; Ti 4.56 4.41 21.04; Ti 1.86 2.93 21.04; Ti 4.52 10.54 21.05; Ti 1.83 12.07 21.06"}}, "notes_on_the_results": {"doubts": ["In the capacitor that it's compared with, in r²SCAN+rVV10 a band edge at a face is within 0.3 eV of the Fermi level or past it, so carriers may spill into the film and screen it more than they would with the true gap.", "In the capacitor that it's compared with, the top face's electron barrier hardly rises from PBEsol to r²SCAN+rVV10, though the gap does, so electrons in the film probably pin it, and its value with HSE06's edges may be too high."]}, "run_times": ["r²SCAN+rVV10 relaxation of the film's bulk crystal in VASP, 2 runs (12 atoms): 608 to 924 s each on 32 vCPUs (AMD EPYC).", "r²SCAN+rVV10, PBEsol, LDA, RPBE, TASK band edges of the film's bulk crystal in VASP, 2 runs (12 atoms): 92 to 101 s each on 32 vCPUs (AMD EPYC).", "HSE06 band edges of the film's bulk crystal in VASP, 2 runs (12 atoms): 2,387 to 3,858 s each on 32 vCPUs (AMD EPYC).", "r²SCAN+rVV10 Berry phases and PBEsol optical permittivity of the film's bulk crystal in VASP (12 atoms): 736 s on 32 vCPUs (AMD EPYC).", "r²SCAN+rVV10 relaxation of an electrode's bulk crystal in VASP (8 atoms): 752 s on 16 vCPUs (AMD EPYC).", "search for an interface's structure with the learned potential PET-MAD, 4 runs (142 atoms): 571 to 925 s each on 32 vCPUs (AMD EPYC, Intel Xeon).", "first relaxation of a capacitor with the learned potential PET-MAD, 16 runs (178 to 214 atoms): 14 to 28 s each on 8 vCPUs (AMD EPYC, Intel Xeon).", "r²SCAN+rVV10 relaxation of a capacitor in VASP, with steps from PET-MAD, 16 runs (178 to 214 atoms): 2,758 to 12,395 s each on 32 vCPUs (AMD EPYC, Intel Xeon).", "r²SCAN+rVV10 single point of a capacitor in VASP, with Bader charges by critic2, 2 runs (214 atoms): 2,128 to 2,549 s each on 32 vCPUs (AMD EPYC, Intel Xeon).", "PBEsol, LDA, RPBE single points of a capacitor in VASP, 2 runs (214 atoms): 2,626 to 2,967 s each on 32 vCPUs (AMD EPYC).", "PBEsol single point of a capacitor in VASP, 2 runs (214 atoms): 2,870 to 3,545 s each on 32 vCPUs (AMD EPYC).", "r²SCAN+rVV10 single point of a capacitor with spin in VASP, 2 runs (214 atoms): 3,823 to 5,208 s each on 32 vCPUs (AMD EPYC).", "TASK single point of a capacitor in VASP, 2 runs (214 atoms): 1,443 to 2,896 s each on 32 vCPUs (AMD EPYC).", "r²SCAN+rVV10 band edges and Berry phase of a crystal that repeats the film's middle in VASP, 2 runs (12 atoms): 106 to 198 s each on 32 vCPUs (AMD EPYC)."]}